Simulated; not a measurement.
{"title": "Diffusion of Os through Ti₂AlN, as an interstitial", "series": ["Guests in Ti₂AlN, between the sites", "Os in conducting nitrides, between the sites"], "method": "Plane-wave PAW DFT in our DFT code, in a neutral periodic cell of the ideal crystal, of fixed size, at 0 K, with no zero-point energy or spin–orbit coupling. The learned potential PET-OMat-S 1.0 proposed starting structures, and gives none of the values. r²SCAN relaxed them with quicker settings: a 2×2×2 k-mesh, a smearing of 0.2 eV, coarser grids, larger cores for a host's late metals, and plane waves that fade out around 390 eV. r²SCAN's energies are single points at those structures, on a 6×6×5 mesh (interpolated from a coarser one) with that cutoff at 570 eV and a search for lower electronic and magnetic states, and are extrapolated from a smearing of 0.1 eV to none. PBEsol, RPBE and optB86b-vdW gave single points on the coarse mesh, with spin only where r²SCAN has moments and with those structures stretched to each one's own lattice, and take r²SCAN's correction for the mesh.", "search": "The potential found 26 forms and tried 62 paths between them. r²SCAN then made 10 relaxations, screened the saddles that could matter by single points, and made 7 climbing-image elastic bands, from bent starts. No saddle's vibrations were calculated. The search lets the guest push out a host atom that stays near, but adds no other defect to the ideal crystal. This is diffusion through the perfect lattice, while in a real film grain boundaries are often much faster.", "definitions": "The migration barrier is the highest saddle of the lowest path found on which the guest can travel without end, over the defect's lowest form. The highest saddle over the guest's own element is the solution energy plus the barrier. The guest comes from hexagonal close-packed Os. A relaxation volume is by how much the defect would swell the crystal at a fixed shape (which the bulk modulus also assumes), and directions are on the conventional cell's three axes.", "known_errors": "Interstitials' barriers in compounds haven't been checked against measurements. In tests, a final mesh 1.6 times as dense moved 9 barriers by 0.01 eV on average (0.4% of their size, and 0.03 eV at most), and 21 vacancies' formation energies by 0.03 eV on average (1.4% of their size, and 0.13 eV at most). Cells of twice the size moved 14 barriers by 0.09 eV on average (3.0% of their size, and 0.39 eV at most), and 12 vacancies' formation energies by 0.07 eV on average (2.3% of their size, and 0.29 eV at most). VASP in our DFT code's place moved 7 barriers by 0.01 eV on average (0.3% of their size, and 0.02 eV at most), and 4 vacancies' formation energies by 0.01 eV on average (0.3% of their size, and 0.02 eV at most). The search can miss a lower path or form. Of 53 routes that a test searched again, twice as hard and with other potentials, 4 ended with a saddle or a resting form over 0.1 eV lower, and 2 with one that much higher, by up to 23% of the barrier. ", "host": {"name": "Ti₂AlN", "structure": "layered MAX phase", "space_group": "P6_3/mmc (194)", "r²SCAN lattice constants, Å": [2.977, 2.977, 13.621], "r²SCAN bulk modulus, GPa": 167, "supercell": "128 sites, at least 11.91 Å from their images", "formation energy, eV per atom": {"r²SCAN": -1.3, "PBEsol": -1.29, "RPBE": -1.07, "optB86b-vdW": -1.28}, "r²SCAN mean Bader charges, e": {"Ti": 1.36, "Al": -0.84, "N": -1.88}}, "values": {"migration barrier, eV": {"r²SCAN": 0.64, "PBEsol": 0.56, "RPBE": 0.53, "optB86b-vdW": 0.57}, "solution energy, eV": {"r²SCAN": 1.81, "PBEsol": 2.13, "RPBE": 1.89, "optB86b-vdW": 1.93}, "highest saddle over the guest's own element, eV": {"r²SCAN": 2.45, "PBEsol": 2.69, "RPBE": 2.42, "optB86b-vdW": 2.5}, "directions": "That barrier is for travel within the (0 0 1) plane or any equivalent. No way in all three dimensions was established.", "agreement": "r²SCAN, PBEsol, RPBE and optB86b-vdW put the migration barrier from 0.53 to 0.64 eV, a spread of 17% of r²SCAN's value."}, "rates": {"about": "Each is log₁₀ of a rate in s⁻¹, as ν exp(−E/kT) with that functional's energy. ν is 4 THz, the frequency in a sine-shaped well of the limiting hop's r²SCAN height, length and mass. That leaves out the entropy and the number of equivalent hops, which can add two or more decades, and an error of 0.1 eV is 0.75 decades at 400 °C.", "one interstitial's passages over the highest saddle": {"100 °C": {"r²SCAN": 4.0, "PBEsol": 5.0, "RPBE": 5.4, "optB86b-vdW": 5.0}, "400 °C": {"r²SCAN": 7.8, "PBEsol": 8.4, "RPBE": 8.6, "optB86b-vdW": 8.4}, "800 °C": {"r²SCAN": 9.6, "PBEsol": 10.0, "RPBE": 10.1, "optB86b-vdW": 9.9}}}, "the lowest form, in r²SCAN": {"form": "The guest lies off the sites, 0.95 Å from the nearest. Empty or shared site: Al (1.0 Å from the guest). An atom of Al lies off the sites, 2.3 Å from the guest.", "guest's nearest atoms' distances, Å": {"Al": [2.3, 2.4, 2.52, 2.74], "Ti": [2.58, 2.58, 2.81, 2.81]}, "guest's moment, μB": 0.0, "relaxation volume, Å³": 12.2, "atoms around the guest (x y z from it, Å)": "Al 2.25 -0.52 0.00; Al -2.38 0.31 0.00; Al -0.60 -2.44 0.00; Ti -0.61 1.11 2.25; Ti -0.61 1.11 -2.25; Al -0.51 2.69 0.00; Ti 0.91 -1.47 -2.21; Ti 0.91 -1.47 2.21; Ti -2.04 -1.44 -2.21; Ti -2.04 -1.44 2.21; Ti 2.40 1.11 2.19; Ti 2.40 1.11 -2.19"}, "the highest saddle, in r²SCAN": {"on a hop in which": "an atom of Al moves 2.68 Å", "that atom's nearest atoms' distances, Å": {"Os": [2.28], "Al": [2.46, 2.74, 2.77], "Ti": [2.54, 2.66, 2.81]}, "guest's nearest atoms' distances, Å": {"Al": [2.28, 2.31, 2.36], "Ti": [2.53, 2.61, 2.73, 2.89]}, "guest's Bader charge, e": -3.97, "guest's Bader volume, Å³": 32.2, "guest's moment, μB": 0.0, "relaxation volume, Å³": 14.8, "atoms around the guest (x y z from it, Å)": "Al -0.53 -2.19 -0.36; Al 1.85 1.34 -0.31; Al -1.90 1.37 -0.28; Ti 1.41 -0.65 2.00; Ti -1.58 -0.65 1.98; Ti -0.09 1.90 1.96; Ti 1.38 -0.66 -2.45; Ti -1.57 -0.66 -2.46; Ti -0.08 1.89 -2.45; Al 2.81 -1.52 -0.24; N -0.09 0.20 3.22"}, "path": {"about": "Energies here are r²SCAN's with the quicker settings, over form A, which is the lowest with the final ones. These hops can be repeated without end, and each round advances the guest by 2.58 Å along [2 1 0] on average.", "forms": {"A": {"energy, eV": 0.0, "form": "The guest lies off the sites, 0.95 Å from the nearest. Empty or shared site: Al (1.0 Å from the guest). An atom of Al lies off the sites, 2.3 Å from the guest."}}, "hops": [{"from": "A", "to": "A", "in which": "the guest moves 1.37 Å", "top, eV": 0.46}, {"from": "A", "to": "A", "in which": "an atom of Al moves 2.68 Å", "top, eV": 0.65}, {"from": "A", "to": "A", "in which": "an atom of Al moves 1.31 Å, an atom of Al moves 1.31 Å and the guest moves 1.15 Å", "top, eV": 0.46}]}, "run_times": ["r²SCAN relaxation of the perfect supercell, in our DFT code (128 atoms): 70 s on 16 vCPUs (AMD EPYC).", "r²SCAN single points at the full cutoff, on the fine mesh with a search for lower electronic states, and on the coarse mesh, in our DFT code, 5 runs (128 to 129 atoms): 40 to 53 s each on one H100.", "single points in PBEsol, RPBE, optB86b-vdW, in our DFT code, 2 runs (128 to 129 atoms): 14 to 33 s each on one H100.", "relaxations of a reference crystal or molecule in each functional, in our DFT code, 10 runs (1 to 8 atoms): 6 to 54 s each on 8 vCPUs (AMD EPYC).", "a search for forms and paths with the learned potential PET-OMat-S 1.0, which only proposes structures (129 atoms): 2,915 s on 8 vCPUs (AMD EPYC).", "a stretch of the search for the lowest path, which is many r²SCAN relaxations and elastic bands, in our DFT code (129 atoms): 177 s on one H100."]}